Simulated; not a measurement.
{"subject": "Segregation of Au to the Σ9 (221)[1-10] symmetric tilt boundary of Mo (bcc)", "series": ["Guests at the Σ9 (221)[1-10] symmetric tilt boundary of Mo (bcc), in which the guest changes", "Au at the grain boundaries of Mo (bcc), in which the boundary changes", "Au at the Σ9 (221)[1-10] symmetric tilt boundary of bcc metals, in which the host changes"], "method": "Plane-wave PAW r²SCAN, at a cutoff of 450 eV, with no spin–orbit coupling, zero-point energy or entropy. The periodic cell has 144 sites and one guest for every 0.89 nm² of the boundary, 9.5 Å from its images. Its size is fixed, and its second boundary, whose atoms are held, is 12.9 Å away. The learned potential PET-MAD proposed forms at the boundary from 30 starts. r²SCAN relaxed 6 of those forms, mostly the likeliest to be lowest. The perfect crystal, in a cell of 128 sites, was searched likewise. The starts had the guest both on sites and in holes, and an atom that it replaces goes to the perfect crystal. A guest beside a vacancy wasn't tried, and a large one may lie lower there. Relaxations ran to 0.015 eV/Å, looser than the program's default, on 4 k-points with a Gaussian smearing of 0.25 eV. Each energy is a single point on 26 k-points, at a smearing of 0.15 eV, with a search for lower electronic states, extrapolated to no smearing. In those the program solves a few k-points and interpolates to the rest, which isn't its default, and the search's trials take a coarser mesh. The other cells' meshes are about as dense. The other methods are such single points on r²SCAN's lowest structures, scaled to their own volume of Mo: PBEsol (330 eV, lengths × 0.9932) and RPBE (330 eV, lengths × 1.008). Neighbours are an element's atoms up to 1.25 times as far as its nearest. A segregation energy is a form's energy less that of the guest's lowest form in the perfect crystal, so a negative one means that the boundary binds it. Whether the guest would dissolve or precipitate isn't tested.", "known_errors": "In our tests on 14 cases in metals, twice the area moved the lowest segregation energy by 0.04 eV on average (6% of the mean size, and at most 0.20 eV), and the change in the work of separation by 0.05 eV on average (5% of the mean size, and at most 0.39 eV). Harder searches on other potentials found a form over 0.05 eV lower, in the bulk or at the boundary, in none of 40 random cases, and on the faces in 1 of 40.", "lab_check": "This sort missed its lab check, of segregation energies in metals. Differences between guests' enthalpies in one metal were off by 0.43 eV, or 139% of their measured size. The median of three of our higher-energy boundaries stood for a polycrystal. Ours is the lowest site's energy at 0 K, while a measurement is made hot, and averages over many sites.", "clean_boundary": {"method": "r²SCAN", "crystal": "bcc", "sigma": 9, "disorientation_deg": 38.94, "energy_J_m2": 2.258, "excess_volume_A": 0.25, "work_of_separation_J_m2": 4.32, "roomiest_hole_radius_A": 2.11, "roomiest_hole_radius_in_the_bulk_A": 1.76, "repeat_in_coincidence_cells": 1, "found_by": "A search of 2,427 trials on interatomic potentials, ranked by the learned PET-MAD, varied the grains' slide, the boundary's number of atoms and its repeat, at the crystal's composition. r²SCAN relaxed the lowest candidates, and this is the lowest of those that ended soundly, or the simplest that ties with it. Another form lies within 3% of its energy."}, "in_the_perfect_crystal": [{"form": "in place of Mo", "r²SCAN": {"site_without_the_guest": {"neighbours": "14 Mo at a mean 2.91 Å", "Voronoi_volume_A3": 15.6}, "guest_to_neighbours_A": {"Mo": [2.8, 2.8, 2.8, 2.8, 2.8, 2.8, 2.8, 2.8, 3.11, 3.11, 3.11, 3.11, 3.11, 3.11]}, "guest_Voronoi_volume_A3": 16.3, "largest_move_of_the_host_A": 0.07, "guest_Bader_charge_e": -1.15}}], "at_the_boundary": [{"form": "in place of Mo, 0.8 Å from the plane", "such_places_per_nm2": 3.36, "r²SCAN": {"site_without_the_guest": {"neighbours": "11 Mo at a mean 2.83 Å", "Voronoi_volume_A3": 16.2}, "guest_to_neighbours_A": {"Mo": [2.6, 2.63, 2.74, 2.83, 2.83, 2.86, 2.87, 2.98, 2.99, 3.01, 3.01]}, "guest_Voronoi_volume_A3": 16.9, "largest_move_of_the_host_A": 0.13, "guest_Bader_charge_e": -1.26, "segregation_energy_eV": -1.52}}, {"form": "in place of Mo, 0.5 Å from the plane (the tightest site)", "such_places_per_nm2": 3.36, "r²SCAN": {"site_without_the_guest": {"neighbours": "10 Mo at a mean 2.74 Å", "Voronoi_volume_A3": 14.9}, "guest_to_neighbours_A": {"Mo": [2.51, 2.55, 2.65, 2.79, 2.79, 2.79, 2.88, 2.88, 2.9, 2.9, 3.07]}, "guest_Voronoi_volume_A3": 15.6, "largest_move_of_the_host_A": 0.14, "guest_Bader_charge_e": -1.31, "segregation_energy_eV": -1.31}}, {"form": "in place of Mo, 1.8 Å from the plane", "such_places_per_nm2": 3.36, "r²SCAN": {"site_without_the_guest": {"neighbours": "11 Mo at a mean 2.80 Å", "Voronoi_volume_A3": 15.4}, "guest_off_that_site_A": 0.32, "guest_to_neighbours_A": {"Mo": [2.59, 2.59, 2.77, 2.79, 2.85, 2.86, 2.92, 2.98, 2.98, 3.04, 3.04]}, "guest_Voronoi_volume_A3": 17.0, "largest_move_of_the_host_A": 0.87, "guest_Bader_charge_e": -1.22, "segregation_energy_eV": -1.22}}, {"form": "in place of Mo, 1.0 Å from the plane (the roomiest site)", "such_places_per_nm2": 3.36, "r²SCAN": {"site_without_the_guest": {"neighbours": "13 Mo at a mean 3.01 Å", "Voronoi_volume_A3": 18.6}, "guest_off_that_site_A": 0.35, "guest_to_neighbours_A": {"Mo": [2.83, 2.83, 2.86, 2.86, 2.88, 2.88, 3.12, 3.14, 3.15, 3.19, 3.23, 3.41]}, "guest_Voronoi_volume_A3": 19.4, "largest_move_of_the_host_A": 0.09, "guest_Bader_charge_e": -0.87, "segregation_energy_eV": -1.11}}, {"form": "in place of Mo, 2.3 Å from the plane", "such_places_per_nm2": 3.36, "r²SCAN": {"site_without_the_guest": {"neighbours": "13 Mo at a mean 2.91 Å", "Voronoi_volume_A3": 16.4}, "guest_to_neighbours_A": {"Mo": [2.79, 2.82, 2.82, 2.82, 2.82, 2.85, 2.86, 2.86, 2.87, 3.12, 3.14, 3.19, 3.19, 3.27]}, "guest_Voronoi_volume_A3": 17.0, "largest_move_of_the_host_A": 0.1, "guest_Bader_charge_e": -1.07, "segregation_energy_eV": -1.0}}, {"form": "in place of Mo, 1.8 Å from the plane", "such_places_per_nm2": 3.36, "r²SCAN": {"site_without_the_guest": {"neighbours": "7 Mo at a mean 2.68 Å", "Voronoi_volume_A3": 16.2}, "guest_off_that_site_A": 0.32, "guest_to_neighbours_A": {"Mo": [2.49, 2.61, 2.63, 2.75, 2.75, 2.91, 2.92, 3.02, 3.03]}, "guest_Voronoi_volume_A3": 16.8, "largest_move_of_the_host_A": 0.5, "guest_Bader_charge_e": -1.18, "segregation_energy_eV": -0.76}}], "lowest_form": {"segregation_energy_eV": {"r²SCAN": -1.52, "PBEsol": -1.43, "RPBE": -1.38}, "agreement": "The methods agree on the sign. In r²SCAN, PBEsol and RPBE the boundary binds the guest. They span 0.14 eV, or 9% of the largest."}, "cohesion": {"method": "The cell is parted at the weakest cut that was found for the clean boundary (others may be as weak) by 13 Å of vacuum, with a dipole correction, and relaxed. The change in the work of separation is the guest's energy on the faces less that in its lowest form at the boundary (Rice and Wang's measure), so a positive one strengthens it and a negative one embrittles it. This is ideal brittle parting, with no plasticity, and it matters only as far as the guest gathers there. r²SCAN relaxed 3 of the potential's forms on the faces. Some places that would also draw an added Mo atom out of the perfect crystal aren't counted for an added guest.", "lab_check": "This sort passed its lab check, of the sign of a guest's effect on cohesion in metals. Most of those measurements are loose, and the size of the change is unchecked.", "with_the_guest_in_its_lowest_form_on_or_just_under_either_face": {"form": "in place of Mo, 0.2 Å beyond the outermost plane of a face", "r²SCAN": {"site_without_the_guest": {"neighbours": "6 Mo at a mean 2.74 Å"}, "guest_to_neighbours_A": {"Mo": [2.69, 2.8, 2.8, 2.92, 3.01, 3.12, 3.12]}, "largest_move_of_the_host_A": 0.14, "guest_Bader_charge_e": -0.83, "change_in_work_function_eV": 0.2, "segregation_energy_eV": -2.42}, "change_in_work_of_separation_eV_per_guest": {"r²SCAN": -0.89, "PBEsol": -0.9, "RPBE": -1.06}, "at_this_coverage": {"r²SCAN": {"J_m2": -0.16, "percent_of_the_clean_work": -3.7}}, "agreement": "The methods agree on the sign. In r²SCAN, PBEsol and RPBE it lowers the work of separation of the boundary. They span 0.17 eV, or 16% of the largest."}, "with_the_guest_left_where_that_cut_finds_it": "the same form"}, "structure": {"about": "The lowest form at the boundary, relaxed in r²SCAN, in Å, from the guest outwards. The boundary is normal to z.", "cell": [[6.684, 6.684, 0.0], [-6.684, 6.684, 0.0], [0.0, 0.0, 25.712]], "atoms": "Au 0.00 0.00 0.00; Mo 0.00 0.37 2.57; Mo 0.00 -2.10 -1.58; Mo 0.00 0.98 -2.56; Mo -2.25 1.68 -0.37; Mo 2.26 1.68 -0.36; Mo 0.00 2.59 1.20; Mo 0.00 -2.59 1.24; Mo -2.18 -0.52 -1.97; Mo 2.18 -0.52 -1.97; Mo -2.24 -1.06 1.72; Mo 2.24 -1.06 1.72; Mo 0.00 3.30 -1.09; Mo -2.23 1.88 3.00; Mo 2.23 1.88 3.00; Mo -2.21 -3.43 -1.09; Mo 2.22 -3.43 -1.09; Mo 0.00 -1.29 -4.13; Mo 0.00 -1.79 3.99; Mo -4.42 0.17 -0.04; Mo 4.42 0.17 -0.04; Mo -2.22 2.44 -3.05; Mo 2.22 2.44 -3.05; Mo -2.21 -4.07 1.25; Mo 2.22 -4.07 1.25; Mo -2.22 4.14 1.28; Mo 2.23 4.14 1.28; Mo 0.00 3.43 3.53; Mo -2.23 -0.31 4.54; Mo 2.23 -0.31 4.54; Mo -2.24 -2.76 -3.61; Mo 2.24 -2.76 -3.61; Mo 0.00 -5.07 -0.37; Mo -4.44 -2.00 -1.49; Mo 4.44 -1.99 -1.49; Mo -2.22 0.21 -4.62; Mo -4.45 0.36 2.53; Mo 4.45 0.36 2.53; Mo 2.22 0.21 -4.62; Mo -4.44 0.95 -2.54; Mo 4.44 0.95 -2.54; Mo 0.00 1.17 5.12; Mo 0.00 -4.29 -3.08; Mo -2.23 -3.24 3.56; Mo 2.23 -3.24 3.56; Mo 0.00 3.94 -3.60; Mo 0.00 1.70 -5.16; Mo 0.00 -4.79 3.01; Mo 0.00 5.64 1.69; Mo -4.44 -1.27 -4.11; Mo 4.45 -1.27 -4.11; Mo -4.46 -1.80 3.97; Mo 4.46 -1.80 3.97; Mo 0.00 6.16 -1.96; Mo -2.23 2.66 5.60; Mo 2.23 2.66 5.60; Mo 0.00 -3.50 -5.69; Mo 0.00 -1.05 6.65; Mo 0.00 -0.53 -6.74; Mo -4.46 1.16 5.10; Mo 4.46 1.16 5.10; Mo -2.22 3.19 -5.69; Mo 2.22 3.19 -5.69; Mo -2.23 -2.01 -6.21; Mo 0.00 -4.02 5.61; Mo 2.23 -2.01 -6.21; Mo -2.23 -2.53 6.12; Mo 2.23 -2.53 6.12; Mo -4.45 1.69 -5.16; Mo 4.45 1.69 -5.16; Mo 0.00 4.16 6.12; Mo 2.23 0.44 7.17; Mo -2.23 0.44 7.17; Mo -2.22 0.96 -7.26; Mo 2.23 0.96 -7.26; Mo 0.00 4.67 -6.21; Mo 0.00 6.36 4.53; Mo 0.00 1.93 7.70; Mo 0.00 -6.47 -4.63; Mo -4.46 -1.05 6.65; Mo 4.46 -1.05 6.65; Mo -4.45 -0.53 -6.74; Mo 4.45 -0.53 -6.74; Mo 0.00 2.46 -7.77; Mo 0.00 -2.75 -8.33; Mo 0.00 -3.27 8.23; Mo -4.45 1.93 7.71; Mo 4.46 1.93 7.71; Mo -2.23 -4.22 -7.77; Mo 2.23 -4.22 -7.76; Mo -2.23 3.41 8.23; Mo 2.23 3.41 8.23; Mo -2.23 -1.78 8.74; Mo 2.23 -1.78 8.74; Mo 0.00 -5.72 -7.26; Mo -2.22 -1.27 -8.88; Mo 2.23 -1.27 -8.88; Mo 0.00 -0.30 9.26; Mo 0.00 0.18 -9.29; Mo -2.23 3.93 -8.33; Mo 2.23 3.93 -8.33; Mo 0.00 -6.25 7.17; Mo 0.00 4.90 8.74; Mo -2.23 1.20 9.81; Mo 2.23 1.20 9.81; Mo -2.23 1.74 -9.85; Mo 2.23 1.74 -9.85; Mo -4.46 -0.30 9.26; Mo 4.46 -0.30 9.26; Mo -4.45 0.18 -9.29; Mo 4.46 0.18 -9.29; Mo 0.00 5.41 -8.88; Mo 0.00 2.68 10.32; Mo 0.00 3.25 -10.35; Mo 0.00 -4.94 -9.85; Mo -2.23 -3.43 -10.35; Mo 2.23 -3.43 -10.35; Mo 0.00 -2.53 10.88; Mo 0.00 -5.49 9.81; Mo 2.23 -4.01 10.32; Mo -2.23 -4.01 10.32; Mo 0.00 -2.02 -11.16; Mo -2.23 -1.04 11.37; Mo 2.23 -1.04 11.37; Mo 0.00 1.00 -11.61; Mo 0.00 0.38 11.78; Mo -2.23 -0.51 -11.58; Mo 2.23 -0.51 -11.58; Mo -2.23 4.16 10.88; Mo 2.23 4.16 10.88; Mo -4.45 -2.02 -11.16; Mo 4.46 -2.02 -11.16; Mo -4.45 1.00 -11.61; Mo 4.46 1.00 -11.61; Mo -4.45 0.38 11.78; Mo 4.46 0.38 11.78; Mo 0.00 5.64 11.37; Mo -2.23 2.00 12.49; Mo 2.23 2.00 12.49; Mo 0.00 6.17 -11.58; Mo 0.00 3.48 12.79; Mo 0.00 -4.68 12.49; Mo -2.23 -3.21 12.79; Mo 2.23 -3.21 12.79"}, "run_times": ["relaxations with the learned potential PET-MAD, which propose the guest's sites, 3 runs (128 to 144 atoms): 91 to 122 s each on 16 vCPUs (AMD EPYC, Intel Xeon).", "r²SCAN relaxation, 14 runs (128 to 144 atoms): 177 to 1,499 s each on 8 vCPUs (AMD EPYC, AMD EPYC 9755, Intel Xeon).", "r²SCAN single point, with a search for lower electronic states, in the DFT code, 10 runs (128 to 144 atoms): 340 to 2,776 s each on 16 vCPUs (AMD EPYC, AMD EPYC 9755, Intel Xeon).", "PBEsol stresses of the perfect crystal, for its lattice, in the DFT code (1 atoms): 5 s on 16 vCPUs (AMD EPYC).", "PBEsol single point, with a search for lower electronic states, in the DFT code (128 atoms): 36 s on one H100.", "PBEsol single point, with a search for lower electronic states, in the DFT code, 3 runs (128 to 144 atoms): 20 to 27 s each on one H200.", "RPBE stresses of the perfect crystal, for its lattice, in the DFT code (1 atoms): 4 s on 16 vCPUs (AMD EPYC).", "RPBE single point, with a search for lower electronic states, in the DFT code, 2 runs (128 atoms): 17 s each on one H100.", "PBEsol single point, with a search for lower electronic states, in the DFT code, 2 runs (144 atoms): 494 to 610 s each on 16 vCPUs (AMD EPYC, Intel Xeon 6975P-C).", "RPBE single point, with a search for lower electronic states, in the DFT code, 2 runs (144 atoms): 504 to 636 s each on 16 vCPUs (AMD EPYC, Intel Xeon 6975P-C).", "RPBE single point, with a search for lower electronic states, in the DFT code, 2 runs (144 atoms): 21 to 29 s each on one H200.", "r²SCAN relaxation, in which at least one calculation stopped for want of memory: 480 s on 8 vCPUs (AMD EPYC).", "r²SCAN relaxation (144 atoms): 19 s on one H200.", "r²SCAN relaxation, 3 runs (144 to 145 atoms): 432 to 645 s each on 16 vCPUs (AMD EPYC, Intel Xeon).", "r²SCAN relaxation (144 atoms): 18 s on one H100.", "r²SCAN single point, with a search for lower electronic states, in the DFT code (144 atoms): 61 s on one H200."]}